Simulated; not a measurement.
{"formula": "Cs2GeB4S9", "space_group": "C2", "property": "Bader charges", "method": {"name": "r²SCAN+rVV10, with Bader's analysis of the density", "program": "our DFT code", "known_error": "In our tests on over 100 crystals, our DFT code's and VASP's mean charges of an element differed by 0.01 e in the median, and by about 0.3 e at most, in perchlorates, where our DFT code's match a calculation with all the electrons."}, "notes": ["Sites are numbered by element in the order of the structure's list, and are given only where an element's atoms differ by 0.05 e or more.", "A Bader charge is not an oxidation state: in a salt it's usually smaller, and in an alloy it also counts how the atoms share the space.", "Our own script averages the atoms' charges, and gives any maximum of the density on a bond between two like atoms of a non-metal or metalloid to those atoms.", "The remaining notes are on the crystal's structure and ground state.", "The gap in r²SCAN+rVV10 is typically 20 to 30% too narrow, by our tests."], "values": {"mean_charges_e": {"Cs": 0.86, "Ge": 1.41, "B": 1.71, "S": -1.11}, "charges_of_unlike_sites_e": {"B1": 1.77, "B2": 1.65, "S1": -1.21, "S2": -1.2, "S3": -0.95, "S4": -1.02, "S5": -1.21}, "mean_basin_volumes_Å3": {"Cs": 40.1, "Ge": 12.8, "B": 4.1, "S": 30.5}}, "structure": {"cell": {"a": 10.941, "b": 12.805, "c": 7.586, "beta": 131.87}, "sites": [["Cs", "2a", 0, 0, 0], ["Cs", "2b", 0, 0.2378, 0.5], ["Ge", "2a", 0, 0.5094, 0], ["B", "4c", 0.0948, 0.713, 0.8224], ["B", "4c", 0.1712, 0.8547, 0.5999], ["S", "2b", 0, 0.9459, 0.5], ["S", "4c", 0.1169, 0.7493, 0.3681], ["S", "4c", 0.153, 0.4286, 0.348], ["S", "4c", 0.1795, 0.5958, 0.0057], ["S", "4c", 0.2339, 0.2796, 0.1137]], "relaxed_in": "r²SCAN+rVV10", "starting_structure": "a guess, made by putting other elements into another crystal's structure, and relaxing or resizing it with learned potentials"}, "ground_state": {"method": "r²SCAN+rVV10", "program": "our DFT code", "energy_above_hull_meV_per_atom": 0, "magnetic_order": "none"}, "notes_on_the_results": {"notes": ["The basins leave out 3% of the cell, where the density is under 0.001 electrons per bohr³."]}, "run_times": {"this_property": ["Our DFT code, r²SCAN+rVV10 single point with Bader charges (16 atoms, 5×5×5 k-mesh): 18 s on 16 vCPUs (AMD EPYC)."]}}